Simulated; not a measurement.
{"material": "Fm-3m ThO₂(111) on R-3c CaCO₃(0001)", "family": "junctions of semiconductors and insulators", "design": {"substrate": "CaCO3", "film": "ThO2", "fit": 1}, "method": "One abrupt interface between two stoichiometric slabs in vacuum, at 0 K, with the film strained to the substrate. Each crystal was relaxed beforehand in r²SCAN+rVV10 in VASP. The learned potential PET-MAD ranked its faces and endings, and with D3 chose the arrangement, and but for a ferromagnet set the film's thinning and inner displacements and each slab's far face, which DFT holds as they are. r²SCAN+rVV10 in our DFT code (PAW, 480 eV, dipole correction) relaxed up to 6 Å on each side of the interface, and the same atoms of each slab alone, for up to three pairs of endings. The values are those of the pair with the highest work of separation less what its two cuts cost in the potential. Band edges are those of the unstrained bulk crystals in HSE06, plus any spin–orbit shift from r²SCAN in VASP, lined up by the atoms' potentials in each slab's middle, and followed to the interface along any field there.", "check_against_measurements": {"summary": "The valence offsets were compared with published measurements on 103 pairs, whatever face was measured, and the conduction offsets on 40, many of them derived from measured gaps. They were 0.91 and 0.93 eV off (root mean square). Half of the valence offsets were within 0.38 eV, but 19 missed by over 1 eV, and the worst by 3.9 eV. Sorted afterwards, those with a face that is said to be made neutral by a partly filled plane, or with a warning of a field, did no better than predicting no change, and those with a gap of over 6 eV were about 1.2 eV off. The work and the dipole are unchecked. About a fifth of the library was added after this comparison: most of its magnets, ordered alloys and semimetals, every crystal of over 24 atoms, and those with Pr, Nd or a noble gas.", "properties": {"valence offset": {"bar": "missed, with a mean error in a change of 0.92 eV, against a bar of 0.35 and 1.76 for predicting no change", "least_change_taken_as_resolved": "0.95 eV"}, "conduction offset": {"bar": "missed, with a mean error in a change of 0.70 eV, against a bar of 0.35 and 1.42 for predicting no change", "least_change_taken_as_resolved": "0.95 eV"}}}, "known_limit": "Where a line on other endings gives only their values, their warnings weren't printed. Such an ending may have a field, charge in its bands, next to no gap or rearranged atoms, as about half of those in a test of junctions did. Our DFT code often warns that a k-mesh, which is shifted off Γ, lacks the crystal's symmetry. For 107 bulk crystals with that warning, the HSE06 gaps were within 0.1 eV of VASP's. Its effect on the slabs is untested.", "warnings": ["CaCO₃'s bare levels, and so the dipole, are those of its partly filled plane, and may be far from a real surface's.", "Nothing tests whether the two crystals would react, or whether this interface could be grown. Other faces, endings or oxygen contents can give very different values."], "substrate": {"formula": "CaCO3", "space_group": "R-3c", "lattice_lengths_A": [5.006, 5.006, 16.782], "face": "(0001)", "cells_in_the_ending": 2, "outer_planes_before_relaxing": "CO₃, Ca₂ at 1.4 Å, C₂O₆ at 2.8 Å", "hse06_gap_eV": 7.13, "spin_orbit_coupling_included": false, "bare_ionisation_energy_eV": 7.44, "bare_electron_affinity_eV": 0.31}, "film": {"formula": "ThO2", "space_group": "Fm-3m", "lattice_lengths_A": [5.59, 5.59, 5.59], "face": "(111)", "cells_in_the_ending": 1, "outer_planes_before_relaxing": "O, Th at 0.8 Å, O at 1.6 Å", "hse06_gap_eV": 6.03, "spin_orbit_coupling_included": true, "bare_ionisation_energy_eV": 7.32, "bare_electron_affinity_eV": 1.28}, "fit": "7 cells of ThO₂(111) on 4 of CaCO₃(0001), with [3-1-2] along [1-210], in 86.8 Å² and 266 atoms; the film is strained by −4.2% and −4.2% in the plane and +5.2% along its normal", "values": {"valence_offset_eV": 0.52, "conduction_offset_eV": -0.59, "work_of_separation_J_per_m2": 0.57, "shortest_distance_across_A": 2.27, "interface_dipole_eV": 0.39, "alignment": "straddling (type I), with the lower conduction edge in ThO₂ and the higher valence edge in ThO₂"}, "standard_errors": {}, "definitions": {"valence_offset_eV": "The film's valence edge less the substrate's.", "conduction_offset_eV": "The film's conduction edge less the substrate's.", "work_of_separation_J_per_m2": "The energy to part the interface into two relaxed slabs, with the film still strained.", "shortest_distance_across_A": "The shortest distance between an atom of the substrate and one of the film.", "interface_dipole_eV": "How far joining raises the film's levels against the substrate's, from where a common vacuum level puts them."}, "search": ["the learned potential PET-MAD, with D3's dispersion, relaxed 64 placings of 2 pairs of endings, and has a work of separation of 0.62 J/m² for this one", "CaCO₃(0001) is made neutral by a partly filled outer plane, and ends, before relaxing and in 2 cells of its face, in CO₃, Ca₂ at 1.4 Å, C₂O₆ at 2.8 Å", "ThO₂ ends, before relaxing and in one cell of its face, in O, Th at 0.8 Å, O at 1.6 Å"], "other_endings": ["in the same DFT with CaCO₃ ending in Ca, C₂O₆ at 1.4 Å, Ca₂ at 2.8 Å, which ranks 0.04 J/m² behind: valence offset +0.13 eV, conduction offset −0.97 eV, dipole +0.69 eV and work of separation 0.66 J/m²"], "bonding": "shortest distance across 2.27 Å (O–C, the film's atom first); contacts within 1.17 times their covalent radii and 0.7 Å of both atoms' shortest: O–Ca 3.5 per nm² at 2.36–2.77 Å, Th–O 4.6 per nm² at 2.56–2.76 Å", "structure": {"cell_A": [[-10.013, 0.0, 0.0], [5.006, -8.671, 0.0], [0.0, 0.0, 53.76]], "symbols": "C O O O Ca Ca C O O O C O O O Ca Ca C O O O C O O O Ca Ca C O O O C O O O Ca Ca C O O O C O O O Ca Ca C O O O C O O O Ca Ca C O O O C O O O Ca Ca O O C O C O O O Ca Ca C O O O C O O O Ca Ca C O O O C O O O Ca Ca C O O O C O O O Ca Ca C O O O C O O O Ca Ca C O O O C O O O Ca Ca C O O O C O O O Ca Ca O O C O O Th O O Th O O Th O O Th O O Th O O Th O O Th O O Th O O Th O O Th O O Th O O Th O O Th O O Th O O Th O O Th O O Th O O Th O O Th O O Th O O Th O O Th O O Th O O Th O O Th O O Th O O Th O O Th O O Th O O Th O O Th O O Th O O Th O O Th O O Th O O Th O O Th O O Th O O Th O O Th O O Th O O Th O", "substrate_atoms": 140, "positions_from_the_learned_potential_A": [[-4.98, -3.11, 7.32], [-3.79, -2.66, 7.22], [-5.22, -4.38, 7.34], [-3.48, -6.64, 7.51], [-2.85, -4.54, 8.28], [-7.19, -4.1, 8.54], [-5.07, -5.79, 10.0], [0.71, -4.65, 9.48], [-6.34, -5.82, 9.81], [-1.94, -2.55, 9.66], [-2.51, -1.39, 9.64], [-4.44, -4.68, 10.01], [-1.27, -5.61, 9.82], [-4.44, -6.89, 10.17], [-0.07, -2.97, 11.14], [-4.93, -2.81, 11.28], [-2.5, -4.34, 12.64], [-0.65, -1.12, 12.64], [-1.21, -4.34, 12.64], [-5.65, -7.55, 12.64], [-7.51, -4.34, 12.64], [-3.15, -5.45, 12.64], [-6.22, -4.34, 12.64], [-3.15, -3.22, 12.64], [-2.5, -1.45, 14.04], [-5.01, -5.78, 14.04], [-5.01, -2.89, 15.44], [0.65, -1.77, 15.44], [-3.79, -7.23, 15.44], [0.65, -4.01, 15.44], [0.0, -2.89, 15.44], [-1.86, -6.11, 15.44], [-1.29, -2.89, 15.44], [-4.36, -4.01, 15.44], [-7.51, -4.34, 16.84], [-2.5, -4.34, 16.84], [-2.5, -1.45, 18.24], [-5.65, -6.9, 18.24], [-1.21, -1.45, 18.24], [-5.65, -4.66, 18.24], [-5.01, -5.78, 18.24], [-3.15, -2.56, 18.24], [-3.72, -5.78, 18.24], [-0.65, -4.66, 18.24], [0.0, -2.89, 19.64], [-5.01, -2.89, 19.64], [-2.43, -4.31, 21.15], [-4.41, -7.54, 21.0], [-3.68, -4.08, 21.1], [-6.82, -5.4, 20.95], [2.46, -4.34, 20.93], [-1.6, -3.33, 21.31], [1.18, -4.45, 20.96], [-1.99, -5.51, 21.12], [-4.93, -5.65, 22.24], [-2.5, -1.52, 22.5], [-0.09, -3.1, 24.02], [-5.77, -3.61, 23.42], [1.16, -3.22, 23.7], [-3.27, -6.16, 23.77], [-4.95, -2.67, 23.75], [-0.75, -4.17, 24.31], [-3.72, -2.94, 24.05], [-0.67, -1.96, 24.01], [-7.3, -4.52, 24.91], [-2.84, -4.62, 25.39], [-5.24, -4.85, 26.02], [-4.19, -6.77, 26.39], [-5.29, -6.11, 26.25], [3.59, -6.74, 26.27], [-2.48, -7.44, 7.32], [-1.29, -7.0, 7.22], [-7.72, -0.04, 7.34], [-5.99, -2.31, 7.51], [-5.35, -0.2, 8.28], [-4.69, -8.44, 8.54], [-7.57, -1.45, 10.0], [-1.8, -0.31, 9.48], [-8.85, -1.48, 9.81], [0.56, -6.88, 9.66], [-0.0, -5.73, 9.64], [-6.94, -0.34, 10.01], [-3.78, -1.27, 9.82], [-6.94, -2.56, 10.17], [2.43, -7.31, 11.14], [-2.43, -7.15, 11.28], [-5.01, -0.0, 12.64], [1.86, -5.45, 12.64], [-3.72, -0.0, 12.64], [-8.16, -3.22, 12.64], [-10.01, -0.0, 12.64], [-5.65, -1.12, 12.64], [-8.72, -0.0, 12.64], [-0.65, -7.55, 12.64], [0.0, -5.78, 14.04], [-7.51, -1.45, 14.04], [-2.5, -7.23, 15.44], [3.15, -6.11, 15.44], [-6.3, -2.89, 15.44], [3.15, -8.34, 15.44], [2.5, -7.23, 15.44], [-4.36, -1.77, 15.44], [1.21, -7.23, 15.44], [-1.86, -8.34, 15.44], [-10.01, -0.0, 16.84], [-5.01, -0.0, 16.84], [0.0, -5.78, 18.24], [-8.16, -2.56, 18.24], [1.29, -5.78, 18.24], [-8.16, -0.33, 18.24], [-7.51, -1.45, 18.24], [-0.65, -6.9, 18.24], [-6.22, -1.45, 18.24], [-3.15, -0.33, 18.24], [2.5, -7.23, 19.64], [-2.5, -7.23, 19.64], [0.03, -8.67, 21.11], [-7.01, -3.18, 20.87], [-6.26, -0.02, 21.08], [-9.35, -1.1, 21.1], [-0.01, -0.01, 21.08], [0.66, -7.54, 21.22], [-1.3, -0.04, 21.12], [-4.31, -1.09, 21.03], [-7.46, -1.55, 22.48], [-0.09, -5.67, 22.48], [2.55, -7.23, 23.93], [-3.24, -8.38, 23.79], [3.68, -6.74, 23.65], [-5.33, -1.45, 23.71], [-2.62, -7.27, 23.82], [2.42, -8.49, 24.17], [-1.33, -7.2, 23.88], [1.51, -6.46, 24.07], [-0.19, -0.03, 25.19], [0.23, -8.3, 25.13], [-6.47, -0.43, 26.32], [-6.88, -2.56, 25.91], [-7.31, -1.4, 26.15], [-8.58, -1.18, 26.31], [-2.79, -2.6, 46.54], [-1.35, -0.94, 45.68], [-3.5, -0.53, 44.77], [-1.35, -0.95, 43.23], [-3.5, -0.53, 42.35], [-2.78, -2.6, 41.45], [-3.5, -0.53, 39.82], [-2.78, -2.6, 38.94], [-1.35, -0.95, 38.06], [-2.78, -2.6, 36.42], [-1.35, -0.95, 35.55], [-3.5, -0.53, 34.67], [-1.35, -0.93, 33.07], [-3.49, -0.51, 32.15], [-2.74, -2.54, 31.31], [-3.45, -0.48, 29.68], [-2.76, -2.55, 28.83], [-1.35, -0.93, 27.7], [-9.22, -1.36, 46.54], [-2.78, -8.37, 45.68], [-4.93, -7.96, 44.77], [-2.78, -8.38, 43.23], [-4.93, -7.97, 42.35], [-9.22, -1.36, 41.45], [-4.93, -7.97, 39.82], [-9.22, -1.36, 38.94], [-2.78, -8.38, 38.06], [-9.22, -1.36, 36.42], [-2.78, -8.38, 35.55], [-4.93, -7.97, 34.67], [-2.78, -8.39, 33.03], [-4.95, -7.98, 32.12], [0.79, -1.4, 31.28], [-5.06, -8.09, 29.72], [0.77, -1.38, 28.74], [-2.8, -8.33, 28.41], [2.94, -7.55, 46.54], [-5.64, -5.89, 45.68], [2.22, -5.48, 44.77], [-5.64, -5.9, 43.23], [2.22, -5.49, 42.35], [2.94, -7.55, 41.45], [2.22, -5.49, 39.82], [2.94, -7.55, 38.94], [-5.64, -5.9, 38.06], [2.94, -7.55, 36.42], [-5.64, -5.9, 35.55], [2.22, -5.49, 34.67], [-5.63, -5.89, 33.03], [2.22, -5.49, 32.12], [2.92, -7.54, 31.31], [2.08, -5.57, 29.67], [2.92, -7.55, 28.7], [-5.62, -5.84, 28.54], [-5.65, -0.12, 46.54], [0.79, -7.13, 45.68], [-1.35, -6.72, 44.77], [0.79, -7.14, 43.23], [-1.35, -6.73, 42.35], [-5.64, -0.12, 41.45], [-1.35, -6.73, 39.82], [-5.64, -0.12, 38.94], [0.79, -7.14, 38.06], [-5.64, -0.12, 36.42], [0.79, -7.14, 35.55], [-1.35, -6.73, 34.67], [0.78, -7.13, 33.05], [-1.34, -6.73, 32.15], [-5.64, -0.12, 31.26], [-1.26, -6.65, 29.73], [-5.64, -0.12, 28.78], [0.7, -7.23, 27.62], [-3.5, -6.31, 46.54], [-2.07, -4.66, 45.68], [-4.21, -4.24, 44.77], [-2.07, -4.66, 43.23], [-4.21, -4.25, 42.35], [-3.5, -6.32, 41.45], [-4.21, -4.25, 39.82], [-3.5, -6.32, 38.94], [-2.07, -4.66, 38.06], [-3.5, -6.32, 36.42], [-2.07, -4.66, 35.55], [-4.21, -4.25, 34.67], [-2.08, -4.67, 33.04], [-4.21, -4.24, 32.14], [-3.5, -6.34, 31.27], [-4.09, -4.15, 29.77], [-3.47, -6.3, 28.9], [-2.13, -4.61, 27.67], [-6.36, -3.83, 46.54], [-4.93, -2.18, 45.68], [-7.08, -1.77, 44.77], [-4.93, -2.18, 43.23], [-7.07, -1.77, 42.35], [-6.36, -3.84, 41.45], [-7.08, -1.77, 39.82], [-6.36, -3.84, 38.94], [-4.93, -2.19, 38.06], [-6.36, -3.84, 36.42], [-4.93, -2.19, 35.55], [-7.07, -1.77, 34.67], [-4.94, -2.19, 33.03], [-7.08, -1.78, 32.13], [-6.36, -3.87, 31.21], [-7.07, -1.82, 29.69], [-6.34, -3.77, 28.77], [-4.84, -2.18, 27.98], [0.08, -5.07, 46.54], [1.51, -3.42, 45.68], [-0.64, -3.01, 44.77], [1.51, -3.42, 43.23], [-0.64, -3.01, 42.35], [0.08, -5.08, 41.45], [-0.64, -3.01, 39.82], [0.08, -5.08, 38.94], [1.51, -3.43, 38.06], [0.08, -5.08, 36.42], [1.51, -3.42, 35.55], [-0.64, -3.01, 34.67], [1.53, -3.42, 33.05], [-0.63, -3.01, 32.17], [0.07, -5.04, 31.31], [-0.65, -3.05, 29.66], [0.08, -5.08, 28.75], [1.5, -3.54, 27.93]], "relaxed_positions_A": [[-4.98, -3.11, 7.32], [-3.79, -2.66, 7.22], [-5.22, -4.38, 7.34], [-3.48, -6.64, 7.51], [-2.85, -4.54, 8.28], [-7.19, -4.1, 8.54], [-5.07, -5.79, 10.0], [0.71, -4.65, 9.48], [-6.34, -5.82, 9.81], [-1.94, -2.55, 9.66], [-2.51, -1.39, 9.64], [-4.44, -4.68, 10.01], [-1.27, -5.61, 9.82], [-4.44, -6.89, 10.17], [-0.07, -2.97, 11.14], [-4.93, -2.81, 11.28], [-2.5, -4.34, 12.64], [-0.65, -1.12, 12.64], [-1.21, -4.34, 12.64], [-5.65, -7.55, 12.64], [-7.51, -4.34, 12.64], [-3.15, -5.45, 12.64], [-6.22, -4.34, 12.64], [-3.15, -3.22, 12.64], [-2.5, -1.45, 14.04], [-5.01, -5.78, 14.04], [-5.01, -2.89, 15.44], [0.65, -1.77, 15.44], [-3.79, -7.23, 15.44], [0.65, -4.01, 15.44], [0.0, -2.89, 15.44], [-1.86, -6.11, 15.44], [-1.29, -2.89, 15.44], [-4.36, -4.01, 15.44], [-7.51, -4.34, 16.84], [-2.5, -4.34, 16.84], [-2.5, -1.45, 18.24], [-5.65, -6.9, 18.24], [-1.21, -1.45, 18.24], [-5.65, -4.66, 18.24], [-5.01, -5.78, 18.24], [-3.15, -2.56, 18.24], [-3.72, -5.78, 18.24], [-0.65, -4.66, 18.24], [0.0, -2.89, 19.64], [-5.01, -2.89, 19.64], [-2.42, -4.31, 21.11], [-4.42, -7.53, 20.97], [-3.68, -4.13, 21.03], [-6.8, -5.37, 20.89], [2.46, -4.33, 20.88], [-1.63, -3.31, 21.27], [1.18, -4.47, 20.92], [-1.93, -5.5, 21.06], [-4.94, -5.63, 22.24], [-2.51, -1.51, 22.5], [-0.1, -3.11, 23.96], [-5.8, -3.59, 23.35], [1.14, -3.24, 23.62], [-3.25, -6.16, 23.69], [-4.94, -2.69, 23.68], [-0.77, -4.18, 24.27], [-3.72, -3.02, 23.96], [-0.67, -1.96, 23.96], [-7.32, -4.51, 24.92], [-2.84, -4.66, 25.38], [-5.22, -4.85, 25.91], [-4.18, -6.77, 26.31], [-5.28, -6.1, 26.15], [3.59, -6.72, 26.15], [-2.48, -7.44, 7.32], [-1.29, -7.0, 7.22], [-7.72, -0.04, 7.34], [-5.99, -2.31, 7.51], [-5.35, -0.2, 8.28], [-4.69, -8.44, 8.54], [-7.57, -1.45, 10.0], [-1.8, -0.31, 9.48], [-8.85, -1.48, 9.81], [0.56, -6.88, 9.66], [-0.0, -5.73, 9.64], [-6.94, -0.34, 10.01], [-3.78, -1.27, 9.82], [-6.94, -2.56, 10.17], [2.43, -7.31, 11.14], [-2.43, -7.15, 11.28], [-5.01, 0.0, 12.64], [1.86, -5.45, 12.64], [-3.72, 0.0, 12.64], [-8.16, -3.22, 12.64], [-10.01, 0.0, 12.64], [-5.65, -1.12, 12.64], [-8.72, 0.0, 12.64], [-0.65, -7.55, 12.64], [0.0, -5.78, 14.04], [-7.51, -1.45, 14.04], [-2.5, -7.23, 15.44], [3.15, -6.11, 15.44], [-6.3, -2.89, 15.44], [3.15, -8.34, 15.44], [2.5, -7.23, 15.44], [-4.36, -1.77, 15.44], [1.21, -7.23, 15.44], [-1.86, -8.34, 15.44], [-10.01, 0.0, 16.84], [-5.01, 0.0, 16.84], [0.0, -5.78, 18.24], [-8.16, -2.56, 18.24], [1.29, -5.78, 18.24], [-8.16, -0.33, 18.24], [-7.51, -1.45, 18.24], [-0.65, -6.9, 18.24], [-6.22, -1.45, 18.24], [-3.15, -0.33, 18.24], [2.5, -7.23, 19.64], [-2.5, -7.23, 19.64], [0.03, -8.67, 21.08], [-7.03, -3.16, 20.82], [-6.26, -0.03, 21.05], [-9.33, -1.09, 21.07], [-0.0, -0.01, 21.05], [0.66, -7.54, 21.19], [-1.29, -0.06, 21.08], [-4.29, -1.09, 20.98], [-7.45, -1.57, 22.51], [-0.08, -5.68, 22.48], [2.53, -7.24, 23.89], [-3.24, -8.39, 23.75], [3.64, -6.76, 23.53], [-5.27, -1.45, 23.65], [-2.61, -7.28, 23.76], [2.41, -8.5, 24.17], [-1.32, -7.23, 23.84], [1.5, -6.46, 24.06], [-0.23, -0.06, 25.25], [0.24, -8.27, 25.16], [-6.47, -0.43, 26.27], [-6.86, -2.53, 25.76], [-7.3, -1.4, 26.07], [-8.58, -1.2, 26.25], [-2.78, -2.59, 46.49], [-1.35, -0.93, 45.63], [-3.5, -0.52, 44.73], [-1.35, -0.94, 43.18], [-3.49, -0.53, 42.3], [-2.78, -2.59, 41.41], [-3.5, -0.53, 39.77], [-2.78, -2.59, 38.89], [-1.35, -0.94, 38.01], [-2.78, -2.59, 36.38], [-1.35, -0.94, 35.5], [-3.5, -0.53, 34.62], [-1.35, -0.94, 33.01], [-3.49, -0.52, 32.13], [-2.75, -2.55, 31.25], [-3.46, -0.48, 29.61], [-2.77, -2.56, 28.78], [-1.32, -0.91, 27.65], [-9.22, -1.35, 46.49], [-2.78, -8.37, 45.63], [-4.93, -7.95, 44.73], [-2.78, -8.37, 43.18], [-4.92, -7.96, 42.3], [-9.22, -1.35, 41.41], [-4.93, -7.96, 39.77], [-9.22, -1.35, 38.89], [-2.78, -8.37, 38.01], [-9.22, -1.35, 36.38], [-2.78, -8.37, 35.5], [-4.93, -7.96, 34.62], [-2.78, -8.38, 32.99], [-4.94, -7.98, 32.11], [0.8, -1.38, 31.25], [-5.03, -8.06, 29.66], [0.79, -1.37, 28.72], [-2.8, -8.33, 28.32], [2.94, -7.54, 46.49], [-5.64, -5.89, 45.63], [2.23, -5.48, 44.73], [-5.64, -5.89, 43.18], [2.23, -5.48, 42.3], [2.94, -7.55, 41.41], [2.23, -5.48, 39.77], [2.94, -7.55, 38.89], [-5.64, -5.9, 38.01], [2.94, -7.55, 36.38], [-5.64, -5.9, 35.5], [2.23, -5.48, 34.62], [-5.63, -5.89, 32.99], [2.22, -5.49, 32.11], [2.92, -7.54, 31.27], [2.11, -5.55, 29.62], [2.94, -7.54, 28.7], [-5.63, -5.85, 28.38], [-5.64, -0.11, 46.49], [0.8, -7.13, 45.63], [-1.35, -6.72, 44.73], [0.8, -7.13, 43.18], [-1.35, -6.72, 42.3], [-5.64, -0.12, 41.41], [-1.35, -6.72, 39.77], [-5.64, -0.12, 38.89], [0.8, -7.14, 38.01], [-5.64, -0.12, 36.38], [0.8, -7.13, 35.5], [-1.35, -6.72, 34.62], [0.79, -7.13, 33.0], [-1.34, -6.72, 32.13], [-5.64, -0.12, 31.23], [-1.27, -6.65, 29.65], [-5.66, -0.12, 28.76], [0.72, -7.22, 27.58], [-3.5, -6.31, 46.49], [-2.07, -4.65, 45.63], [-4.21, -4.24, 44.73], [-2.06, -4.66, 43.18], [-4.21, -4.24, 42.3], [-3.5, -6.31, 41.41], [-4.21, -4.24, 39.77], [-3.5, -6.31, 38.89], [-2.06, -4.66, 38.01], [-3.5, -6.31, 36.38], [-2.06, -4.66, 35.5], [-4.21, -4.24, 34.62], [-2.07, -4.66, 32.99], [-4.21, -4.24, 32.13], [-3.5, -6.33, 31.24], [-4.1, -4.18, 29.69], [-3.49, -6.31, 28.86], [-2.13, -4.62, 27.63], [-6.36, -3.83, 46.49], [-4.93, -2.17, 45.63], [-7.07, -1.76, 44.73], [-4.92, -2.18, 43.18], [-7.07, -1.77, 42.3], [-6.36, -3.83, 41.41], [-7.07, -1.77, 39.77], [-6.36, -3.83, 38.89], [-4.93, -2.18, 38.01], [-6.36, -3.83, 36.38], [-4.93, -2.18, 35.5], [-7.07, -1.77, 34.62], [-4.93, -2.18, 32.99], [-7.08, -1.77, 32.12], [-6.36, -3.85, 31.21], [-7.08, -1.81, 29.63], [-6.34, -3.8, 28.79], [-4.85, -2.18, 27.96], [0.08, -5.07, 46.49], [1.51, -3.41, 45.63], [-0.64, -3.0, 44.73], [1.51, -3.42, 43.18], [-0.63, -3.01, 42.3], [0.08, -5.07, 41.41], [-0.64, -3.01, 39.77], [0.08, -5.07, 38.89], [1.51, -3.42, 38.01], [0.08, -5.07, 36.38], [1.51, -3.42, 35.5], [-0.63, -3.01, 34.62], [1.53, -3.42, 33.0], [-0.63, -3.01, 32.13], [0.07, -5.04, 31.27], [-0.65, -3.03, 29.58], [0.08, -5.08, 28.71], [1.52, -3.55, 27.88]], "largest_force_eV_per_A": 0.172}, "notes_on_the_results": {"warnings": ["In the slab of ThO₂, the elements' potentials have shifted from the bulk's by amounts that differ by 0.46 eV, and their mean places its edges."]}, "run_times": ["structure search with the learned potential PET-MAD and D3 (266 atoms): 1,937 s on 16 vCPUs (AMD EPYC).", "r²SCAN+rVV10 potentials and edges of a bulk crystal in our DFT code, 2 runs (3 to 10 atoms): 4 to 12 s each on 16 vCPUs (AMD EPYC, Intel Xeon).", "HSE06 band edges of a bulk crystal in our DFT code, 2 runs (3 to 10 atoms): 6 s each on 16 vCPUs (AMD EPYC).", "r²SCAN+rVV10 relaxation of a slab in our DFT code, 5 runs (126 to 266 atoms): 178 to 2,306 s each on 16 vCPUs (AMD EPYC, Intel Xeon).", "r²SCAN+rVV10 single point of a slab in our DFT code, 2 runs (266 atoms): 319 to 376 s each on 60 vCPUs (AMD EPYC).", "r²SCAN+rVV10 single point of a slab in our DFT code, 3 runs (126 to 140 atoms): 157 to 415 s each on 16 vCPUs (AMD EPYC)."]}